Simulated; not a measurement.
{"what": "One Ar atom of 25 eV hits a monolayer of WS₂, along the normal, as an ion from a plasma would", "aimed_at": "a point 0.1 Å from the middle of the widest gap between the top atoms", "series": "Other records change one of the energy, the projectile, the angle, the aim and the surface.", "method": "Born–Oppenheimer dynamics on r²SCAN forces from plane-wave PAW DFT in VASP, at a cutoff of 400 eV, with the PAW files S_GW, W_sv_GW and Ar_GW, the Γ point, Gaussian smearing of 0.08 eV and no dipole correction. Our script moved the atoms by velocity Verlet, with a varying time step. The slab was relaxed in r²SCAN, to forces of 0.01 eV/Å, and starts at rest, with no thermal or zero-point motion. The Ar arrives as a neutral atom with 25 eV far from the surface, and stands for an ion that has been neutralised on its way in. Atoms over 7.1 Å to the side of the first contact have a weak friction, which takes up what would have spread sideways, unless the projectile has touched them or they're off their sites. Spin-polarised states are tried as atoms come loose. They're also tried every 70 steps while a bond is broken. If a trial's state is lower, and the atom or group that gains the moment is loose, that gets the difference back as motion, having been pulled back by too high a state. Otherwise the difference is lost. Whatever comes clear of the slab is taken out of the cell, and its energy is corrected for the rest of its way by calculating it and the slab apart. The run ends 60 fs after the last atom had 1 eV or was on its way out, or at a limit of time or steps. It goes on for up to 510 fs after the hardest collision while a halogen, or a projectile heavier than He, is driven in and most of the energy is potential, since it may then rebound. If a bond has changed, or the slab has gained or lost an atom, it's then relaxed with its back held, which is a sudden quench.", "surface": "The sheet has the bulk crystal's lattice, and hangs free. For this impact it was repeated sideways, to 2.25 times the area. The cell is W₃₆S₇₂, over 313 Å², and 3.1 Å thick.", "known_errors": "This is one trajectory, and no yield or mean. The first collision changes smoothly with the aim and the energy, but what leaves and what damage stays can change wholly with a shift of a few tenths of an Å, as a real surface's vibrations would bring. The surface is undamaged, where one under a plasma is soon disordered. The electrons stay in their ground state, so an ion's neutralisation energy and any heating of the electrons are left out. Along the part of its path that lies no more than 1 Å outside the slab, Lindhard and Scharff's formula puts the projectile's loss to them at 0.8 eV (3% of its energy), which is only a rough guide for so slow an atom, and ignores the slab's gap, which should lessen it. The usual cells' sizes and frictions were tested with the learned potential NEP89 and a ZBL repulsion, on 780 impacts of Ar at 25 to 75 eV on 13 surfaces, against cells of about 800 to 1,500 atoms, which for the amorphous ones were wider but no deeper. The projectile's fate was the same in 97%, and the energy that it kept differed by a mean 0.4% of the impact's. Where either cell lost an atom off its top, both lost as many in about 70%. The counts of broken bonds differed by 28% of their mean. The sheet has no substrate, which would stiffen it, and could catch or send back what passes through. This sort of impact hasn't been checked against measurements.", "depths": "Depths count down from the host's top, which is the highest atom of its own elements in the slab at rest, outside any loose molecule, and are negative above that. Bonds are judged by distance.", "first_atoms_near_the_line_of_flight_in_r²SCAN": [{"atom": "S", "depth_Å": 0.0, "off_the_line_by_Å": 1.73, "bonded_to": "3 W", "its_shortest_bond_Å": 2.41, "Bader_charge_e": -0.7}, {"atom": "S", "depth_Å": 0.0, "off_the_line_by_Å": 1.87, "bonded_to": "3 W", "its_shortest_bond_Å": 2.41, "Bader_charge_e": -0.7}, {"atom": "S", "depth_Å": 0.0, "off_the_line_by_Å": 1.9, "bonded_to": "3 W", "its_shortest_bond_Å": 2.41, "Bader_charge_e": -0.7}, {"atom": "W", "depth_Å": 1.56, "off_the_line_by_Å": 1.77, "bonded_to": "6 S", "its_shortest_bond_Å": 2.41, "Bader_charge_e": 1.41}], "outcome_in_r²SCAN": "The Ar is reflected, and keeps 11.64 eV (46.5% of its energy). Nothing else leaves within 343 fs. No bond is left broken or new.", "the_trajectory_in_r²SCAN": {"fs": 343, "steps": 114, "the_projectile's_greatest_depth_Å": 0.42, "its_closest_approaches_Å": {"S": 2.01, "W": 2.23}, "what_came_clear": [{"what": "Ar", "through": "the top", "clear_after_fs": 222, "kinetic_energy_far_away_eV": 11.64, "degrees_from_the_normal": 2, "turned_by_degrees": 178, "cost_of_the_rest_of_its_way_when_taken_out_eV": 0.02}], "greatest_kinetic_energy_of_one_of_the_slab's_atoms_eV": {"S": {"in_the_trajectory": 2.26, "from_a_head-on_collision_of_two_free_atoms": 24.7}, "W": {"in_the_trajectory": 1.45, "from_a_head-on_collision_of_two_free_atoms": 14.66}}, "where_the_energy_is_at_the_end_eV": {"the_motion_of_all_that_left": 11.64, "the_motion_of_all_that_stayed": 4.49, "potential_energy": 7.85, "taken_up_by_friction": 1.14, "lost_by_the_total's_error": -0.11}, "some_steps": {"columns": ["fs", "the projectile's depth, Å", "its kinetic energy, eV", "its nearest atom, Å", "the slab's kinetic energy, eV", "the potential energy, eV"], "rows": [[1.2, -3.27, 25.02, "S 3.70", 0.0, -0.02], [7.1, -2.62, 24.85, "S 3.14", 0.0, 0.16], [13.1, -1.97, 23.78, "S 2.63", 0.01, 1.22], [19.3, -1.33, 19.95, "S 2.22", 0.21, 4.86], [26.5, -0.69, 12.07, "S 2.01", 1.67, 11.3], [39.7, 0.04, 3.14, "S 2.22", 3.88, 17.99], [80.7, 0.28, 0.21, "W 2.44", 4.67, 20.19], [164.4, -0.32, 0.61, "S 2.52", 7.44, 16.9], [195.8, -1.65, 10.3, "S 2.65", 6.69, 7.88], [204.8, -2.31, 11.47, "S 3.21", 6.2, 7.19], [222.1, -3.61, 11.66, "S 4.16", 7.95, 5.16], [265.1, null, null, null, 6.18, 6.7], [308.9, null, null, null, 7.14, 5.38]]}}, "the_hardest_collision": {"about": "The step with the greatest force on the projectile, before anything had left. Its potential energy counts from the slab at rest and the projectile far away, and is a single point in each method on r²SCAN's structures.", "fs": 26.5, "depth_Å": -0.69, "nearest_atom": "S", "distance_Å": 2.01, "r²SCAN_force_eV_per_Å": 14.5, "the_projectile's_kinetic_energy_eV": 12.07, "potential_energy_eV": {"r²SCAN": 11.3, "r²SCAN+rVV10": 11.1, "PBEsol": 10.21, "RPBE": 11.69}, "the_methods'_spread": "1.48 eV, which is 6% of the impact's energy"}, "starting_structure": {"about": "36 atoms at and beneath the first contact, relaxed in r²SCAN. All places are in Cartesian Å, with x and y from the aim, and z from the host's top. The line of flight crosses x = y = 0 at z = -1.56.", "cell": [[-9.512, 16.475, 0.0], [-9.512, -16.475, 0.0], [0.0, 0.0, 17.1]], "r²SCAN_gap_on_these_k-points_eV": 2.03, "atoms": ["S 1.49 0.88 0.00", "S -0.09 -1.86 0.00", "S -1.68 0.88 0.00", "S 3.08 -1.86 0.00", "S -0.09 3.63 0.00", "S -3.26 -1.86 0.00", "S 4.66 0.88 0.00", "S 3.08 3.63 0.00", "S 1.49 -4.61 0.00", "S -3.26 3.63 0.00", "S -1.68 -4.61 0.00", "S -4.85 0.88 0.00", "W 1.49 -0.95 -1.56", "W -0.09 1.80 -1.56", "W -1.68 -0.95 -1.56", "W 3.08 1.80 -1.56", "W -0.09 -3.69 -1.56", "W -3.26 1.80 -1.56", "W 4.66 -0.95 -1.56", "W 1.49 4.54 -1.56", "W 3.08 -3.69 -1.56", "W -1.68 4.54 -1.56", "W -3.26 -3.69 -1.56", "W -4.85 -0.95 -1.56", "S 1.49 0.88 -3.13", "S -0.09 -1.86 -3.13", "S -1.68 0.88 -3.13", "S 3.08 -1.86 -3.13", "S -0.09 3.63 -3.13", "S -3.26 -1.86 -3.13", "S 4.66 0.88 -3.13", "S 3.08 3.63 -3.13", "S 1.49 -4.61 -3.13", "S -3.26 3.63 -3.13", "S -1.68 -4.61 -3.13", "S -4.85 0.88 -3.13"]}, "run_times": ["r²SCAN relaxation in VASP (108 atoms): 1,420 s on 32 vCPUs (Intel Xeon).", "single points of a free atom or molecule in VASP, in several spin states (r²SCAN) (1 atoms): 32 s on 16 vCPUs (AMD EPYC).", "a leg of a r²SCAN trajectory in VASP, 2 runs (109 atoms): 5,601 to 7,318 s each on 32 vCPUs (AMD EPYC, Intel Xeon).", "single points in VASP (r²SCAN, r²SCAN+rVV10, PBEsol, RPBE), 2 runs (108 to 109 atoms): 494 to 535 s each on 32 vCPUs (AMD EPYC, Intel Xeon).", "single points of a free atom or molecule in VASP, in several spin states (r²SCAN, r²SCAN+rVV10, PBEsol, RPBE) (1 atoms): 54 s on 16 vCPUs (AMD EPYC).", "r²SCAN single point in VASP, with Bader's charges by critic2 (108 atoms): 315 s on 32 vCPUs (AMD EPYC)."]}